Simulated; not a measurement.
{"formula": "La6Sb4O12Te3", "space_group": "Fd-3m", "property": "effective masses", "method": {"name": "r²SCAN without spin–orbit coupling or phonons, as the bare bands' conductivity masses, averaged over each edge's carriers at 300 K", "program": "The DFT code and BoltzTraP2 26.3.1", "known_error": "In our tests against HSE06 with spin–orbit coupling, r²SCAN's mean masses were 8% off for the electrons of 12 semiconductors and 13% off for the holes of nine, which were mostly too light."}, "notes": ["The distance to the next band is the least at one k-point, among the states within 0.1 eV of the edge.", "Spin–orbit coupling on its heavy atoms can change the masses markedly."], "values": {"electron_mass_mₑ": 0.7, "electron_density_of_states_mass_mₑ": 1.1, "effective_density_of_conduction_states_at_300_K_per_cm3": 2.8e+19, "conduction_bottom_at": "Γ", "distance_to_the_next_conduction_band_eV": 0.0, "hole_mass_mₑ": 0.26, "hole_density_of_states_mass_mₑ": 0.25, "effective_density_of_valence_states_at_300_K_per_cm3": 3.1e+18, "valence_top_at": "Γ", "distance_to_the_next_valence_band_eV": 1.31}, "structure": {"origin_choice": 2, "cell": {"a": 15.726}, "sites": [["La", "48f", 0.3281, 0.125, 0.125], ["Sb", "32e", 0.2834, 0.2834, 0.2834], ["O", "96g", 0.0311, 0.0311, 0.8449], ["Te", "8a", 0.125, 0.125, 0.125], ["Te", "16d", 0.5, 0.5, 0.5]], "relaxed_in": "r²SCAN", "starting_structure": "a guess, made by putting other elements into another crystal's structure, and relaxing or resizing it with learned potentials"}, "ground_state": {"method": "r²SCAN", "program": "dft", "energy_above_hull_meV_per_atom": 0, "magnetic_order": "none"}, "notes_on_the_results": {"notes": ["Two bands meet at the conduction bottom, to within 5 meV.", "The remaining notes are on the crystal's structure and ground state.", "At its size, the gap in r²SCAN is typically 20 to 40% too narrow, by our tests, and can be under half the real one."]}, "run_times": {"this_property": ["r²SCAN single point with band energies, 6 runs (50 atoms, 3×3×3 k-mesh): from 17 s (bands at 8 k-points) to 3.9 min (bands at 320 k-points) on 16 vCPUs (AMD EPYC), summing to 8.9 min.", "BoltzTraP2, band interpolation and Boltzmann transport (50 atoms, 6 bands, 77 irreducible k-points): 2 s on 4 vCPUs (Intel Xeon).", "Together these used 2.4 vCPU-hours."]}}